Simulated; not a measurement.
{"series": "Pairs of an interstitial O with a defect between the sites in monoclinic HfO2, at the charge +2", "what_changes": "the partner", "about": "These values are gathered from the members' own records, and the series may have further members that aren't given here. A pair of members is compared in the methods that have both. The methods disagree on it if two put it in opposite orders, each by more than any stated margin, and it's otherwise too close to tell if one is within that margin. Signs are counted likewise. A percentage is null where the mean size is within the margin. Agreement between methods doesn't show that they're right.", "quantities": [{"quantity": "the relaxation volume with the Fermi level tied to the conduction band's edge, in Å³", "methods_and_checks": ["Plane-wave PAW DFT, from supercells' stresses, with each method on its own lattice. Against measurements, and as a share of their mean size, HSE06 missed the volumes of 12 dopants in Si, Ge, GaAs and diamond by 20% on average, the pressure shifts of 16 levels in Si, Ge, GaAs and InP by 19%, and the traceless dipoles of 6 defects in Si and diamond by 26%, with every clear sign right. Most of those levels' shifts are largely the band's own. No other host was checked, and so no oxide or nitride."], "members": [{"member": "an interstitial H", "note": "In the search this pair lay above its separated parts at every Fermi level, so it isn't bound, and would last only while they can't move. ", "HSE06": 8.9, "DD-r²SCAN": 10.7, "r²SCAN": 10.1}, {"member": "an interstitial O", "HSE06": 8.8, "DD-r²SCAN": 10.6, "r²SCAN": 10.4}], "agreement": {"margin": 0.7, "all methods": {"on_each_member's_sign": {"agree": 2, "disagree": 0}, "on_each_pair's_order": {"agree": 0, "disagree": 0, "too_close_to_tell": 1}}, "DD-r²SCAN against HSE06": {"on_each_member's_sign": {"agree": 2, "disagree": 0}, "on_each_pair's_order": {"agree": 0, "disagree": 0, "too_close_to_tell": 1}, "mean_difference": 1.8, "mean_absolute_difference_as_percent_of_the_mean_size": 20.3, "mean_absolute_difference_in_changes_between_members_as_percent_of_their_mean_size": null}, "r²SCAN against HSE06": {"on_each_member's_sign": {"agree": 2, "disagree": 0}, "on_each_pair's_order": {"agree": 0, "disagree": 0, "too_close_to_tell": 1}, "mean_difference": 1.4, "mean_absolute_difference_as_percent_of_the_mean_size": 15.8, "mean_absolute_difference_in_changes_between_members_as_percent_of_their_mean_size": null}}}]}